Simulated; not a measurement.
{"formula": "Y6IrS4", "space_group": "Cmcm", "property": "plasma frequency and Fermi velocity", "method": {"name": "r²SCAN", "program": "The DFT code and BoltzTraP2 26.3.1", "known_error": "In our tests on 28 metals, its plasma frequencies missed the measured ones by 13% in the median and were mostly too high, most of all in the magnets Fe and FeSn, at 1.7 and 2.6 times the measured."}, "notes": ["BoltzTraP2 interpolated the bands from 603 irreducible k-points. The sums over the Fermi surface are at 300 K, without spin–orbit coupling. The plasma frequency is Drude's, unscreened. All electrons are taken to have one mean free path λ, which isn't calculated. Correlations that make electrons heavier are left out.", "These are the figures of the magnetic order that is given, and can change much with that order."], "caution": "The crystal's structure or ground state is in some doubt; see the notes after the results.", "values": {"plasma_frequency_eV": 2.35, "rms_fermi_velocity_1e5_m_per_s": 3.44, "resistivity_times_mean_free_path_1e-16_ohm_m2": 33.4, "lowest_plasma_frequency_eV": 1.84, "highest_plasma_frequency_eV": 2.74, "resistivity_times_mean_free_path_along_best_axis_1e-16_ohm_m2": 26.6, "resistivity_times_mean_free_path_along_worst_axis_1e-16_ohm_m2": 48.9, "spin_polarisation_of_current_percent": 1}, "structure": {"cell": {"a": 3.852, "b": 12.91, "c": 20.075}, "sites": [["Y", "4a", 0, 0, 0], ["Y", "4c", 0, 0.1761, 0.25], ["Y", "8f", 0, 0.2716, 0.59], ["Y", "8f", 0, 0.4397, 0.1669], ["Ir", "4c", 0, 0.8306, 0.25], ["S", "8f", 0, 0.0859, 0.1236], ["S", "8f", 0, 0.3597, 0.0381]], "relaxed_in": "r²SCAN", "starting_structure": "a guess, made by putting other elements into another crystal's structure, and relaxing or resizing it with learned potentials"}, "ground_state": {"method": "r²SCAN", "program": "dft", "energy_above_hull_meV_per_atom": 0, "magnetic_order": "ferromagnetic", "kind_of_order_is_decided_in_this_method": false}, "notes_on_the_results": {"notes": ["The plasma frequency is 2.74 eV along a, 2.37 along b and 1.84 along c, with a root mean square of 2.35.", "The resistivity times λ is 26.6 × 10⁻¹⁶ Ω m² along a, 31.6 along b and 48.9 along c, with a harmonic mean of 33.4.", "The mean plasma frequency is 1.66 eV for the majority spin and 1.65 eV for the minority spin, which add in squares. In these sums the two spins have 0.20 and 0.21 states per eV and atom, with root-mean-square velocities of 3.47 and 3.40 × 10⁵ m/s. With one relaxation time, the current's spin polarisation is 1%, in favour of the majority spin.", "The remaining notes are on the crystal's structure and ground state.", "The magnetic order is undecided, since no order with opposed spins was tried. DFT often gives a metal weak moments that the real one lacks, so this one's may not be real."]}, "run_times": {"this_property": ["r²SCAN single point with band energies, 8 runs (22 atoms, 216 k-points, spin-polarised): from 60 s (bands at 96 k-points) to 3.3 min (bands at 320 k-points) on 16 vCPUs (AMD EPYC), summing to 18 min.", "BoltzTraP2, band interpolation and Boltzmann transport, 4 runs (22 atoms, 20 bands): from 4 s (44 irreducible k-points) to 8 s (603 irreducible k-points) on 4 vCPUs (Intel Xeon), summing to 23 s.", "Together these used 4.7 vCPU-hours."]}}